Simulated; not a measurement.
{"property": "how strain changes a point defect's energies", "host": "polar Hf0.5Zr0.5O2 with its cations ordered", "formula": "HfZrO4", "defect": "Si on a site of Hf paired with Ta on a site of Hf", "symbol": "Si_Hf–Ta_Hf", "method": "Plane-wave PAW DFT, in a supercell of 144 sites with one k-point away from Γ, Gaussian smearing of 0.01 eV and no symmetry, at 0 K and without vibrations, dispersion or spin–orbit coupling. Each charge starts from its own lowest site, structure and spin, which a search of many sites, rebonded shapes and random moves had found in r²SCAN and HSE06, without strain and with an older build. HSE06 relaxed the atoms to 0.005 eV/Å without strain, and to 0.01 at each strain of the series. DD-r²SCAN and r²SCAN each moved the atoms again, without strain. Each method has its own lattice and elastic constants, and its cutoff's middle is 510 eV in HSE06, 570 eV in DD-r²SCAN and 570 eV in r²SCAN. DD-r²SCAN is a dielectric-dependent global hybrid on r²SCAN, whose 20.5% of exact exchange is the inverse of r²SCAN's optical permittivity. Each relaxed cell was searched for lower electronic states. A strained one starts from the unstrained structure and magnetic order, so another form may come lower under strain. Dipoles come from the stress less the perfect supercell's, averaged over the defect's own symmetry. Charged formation energies have Kumagai and Oba's correction, with r²SCAN's static permittivity and its slope in the strain. Their dipoles take the band edge's own slope, in place of the program's estimated offset.", "known_error": "Against measurements, and as a share of their mean size, HSE06 missed the volumes of 12 dopants in Si, Ge, GaAs and diamond by 20% on average, the pressure shifts of 16 levels in Si, Ge, GaAs and InP by 19%, and the traceless dipoles of 6 defects in Si and diamond by 26%, with every clear sign right. Most of those levels' shifts are largely the band's own. No other host was checked, and so no oxide or nitride.", "definitions": "Strain and stress are positive in tension. The conventional cell's a lies along x and its b in the plane of x and y, and tensors are listed as xx, yy, zz, yz, xz and xy. The elastic dipole is minus the formation energy's slope in the strain, with the atoms' chemical potentials fixed. The relaxation volume is that energy's slope in the pressure, where 1 Å³ is 6.24 meV/GPa. It's the crystal's change of volume at a fixed number of sites. An atom's listed neighbours are only its nearest, and may leave out bonds that are over about a tenth longer. A charged defect's values depend on where its electrons go, and have the Fermi level tied to the valence band's top unless they name the conduction band. Where a strain splits either edge, dipoles and slopes take its mean, while the series takes the highest valence state and the lowest conduction one. Under biaxial strain the crystal is a film on the named plane with a free face, and under uniaxial stress a bar along the named direction with free sides, both by linear elasticity. The values hold only for the printed form and its copies under the host's symmetry. Any form on an unlike site or along an unlike bond wasn't strained, though it can lie close in energy and have slopes of the other sign.", "notes": ["By the search it can also take the charge -4, -2 and +2, at which it wasn't strained.", "At a biaxial strain of -2% in HSE06, the charge +1 may have changed its form, as an atom moved 0.50 Å and its energy is 112 meV lower than the stresses account for."], "host_crystal": {"space_group": "Pc", "a_b_c_Å": {"HSE06": [5.256, 5.046, 5.072], "DD-r²SCAN": [5.242, 5.034, 5.059], "r²SCAN": [5.265, 5.051, 5.078]}, "β_in_HSE06_degrees": 90.2, "volume_per_atom_Å3": {"HSE06": 11.21, "DD-r²SCAN": 11.13, "r²SCAN": 11.25}, "bulk_modulus_GPa": {"HSE06": 215, "DD-r²SCAN": 227, "r²SCAN": 214}, "elastic_constants_in_HSE06_GPa": {"C11": 370, "C12": 141, "C13": 105, "C22": 415, "C23": 132, "C25": 3, "C33": 406, "C35": 3, "C44": 95, "C46": -2, "C55": 88, "C66": 130}, "band_gap_eV": {"HSE06": 5.63, "DD-r²SCAN": 6.36, "r²SCAN": 4.47}, "gap_under_pressure_meV_per_GPa": {"HSE06": 10.9, "DD-r²SCAN": 13.5, "r²SCAN": 13.0}, "dipole_to_add_per_unit_charge_for_the_conduction_band_in_HSE06_eV": [-0.3, 3.6, 4.3, 0.0, 0.6, 0.0]}, "states": [{"charge": 1, "net_spin_μB": 0, "structure_in_HSE06": {"point_group_within_0.1_Å": "1", "in_words": "One Si has 4 O at 1.64 to 1.69 Å, and lies 0.64 Å from a site of Hf, which in the perfect crystal has 7 neighbours at a mean 2.15 Å. One Ta has 6 O at 1.91 to 2.10 Å and 1 O at 2.29 Å, and lies on a site of Hf, which in the perfect crystal has 7 neighbours at a mean 2.15 Å. The host's other largest moves are O by 0.64 Å, O by 0.44 Å and O by 0.37 Å.", "nearest_atoms_Å": ["Ta -1.51 -1.41 0.10", "Si 1.51 1.41 -0.10", "O 0.34 2.39 -0.69", "O 2.92 2.08 -0.70", "O 1.80 0.03 -1.02", "O 1.67 1.84 1.51", "O -0.75 -0.35 -1.30", "O -2.37 -3.01 -0.61", "O -2.87 -0.51 1.30", "O -0.97 -2.46 1.80", "O -0.34 -0.15 1.27", "O 0.20 -2.43 -0.56", "O -3.18 -0.44 -1.14"]}, "Bader_charges_and_volumes_in_HSE06": "Si +3.27 e and 3.1 Å³; Ta +3.12 e and 8.8 Å³; the perfect host's Hf +2.78 e and 9.7 Å³; the perfect host's O -1.38 e and 11.9 Å³; the perfect host's Zr +2.74 e and 9.8 Å³", "elastic_dipole_eV": {"HSE06": [6.1, -6.2, -10.1, -5.2, 3.3, 4.8], "DD-r²SCAN": [5.5, -6.4, -10.2, -5.2, 3.1, 5.0], "r²SCAN": [6.2, -5.3, -9.4, -5.0, 3.0, 4.7]}, "relaxation_volume_Å3": {"HSE06": -2.2, "DD-r²SCAN": -2.5, "r²SCAN": -2.0}, "relaxation_volume_with_the_Fermi_level_at_the_conduction_band_Å3": {"HSE06": -0.5, "DD-r²SCAN": -0.3, "r²SCAN": 0.1}, "slopes_of_the_formation_energy": {"meV_per_%_of_biaxial_strain": {"(0 0 1)": {"HSE06": -57, "DD-r²SCAN": -53, "r²SCAN": -66}}, "meV_per_%_of_strain_under_uniaxial_stress": {"[1 0 0]": {"HSE06": -96, "DD-r²SCAN": -93, "r²SCAN": -95}}}}, {"charge": -1, "net_spin_μB": 0, "structure_in_HSE06": {"point_group_within_0.1_Å": "1", "in_words": "One Si has 3 O at 1.73 to 1.80 Å, and lies 0.49 Å from a site of Hf, which in the perfect crystal has 7 neighbours at a mean 2.15 Å. One Ta has 7 O at 1.92 to 2.18 Å, and lies on a site of Hf, which in the perfect crystal has 7 neighbours at a mean 2.15 Å. The host's other largest moves are O by 0.64 Å and O by 0.44 Å.", "nearest_atoms_Å": ["Si -1.25 1.40 -0.04", "Ta 1.25 -1.40 0.04", "O -2.19 2.75 -0.58", "O 0.32 1.98 -0.66", "O -0.89 1.95 1.64", "O 0.07 -0.85 -1.37", "O -0.03 -0.56 1.28", "O 0.44 -3.16 -0.46", "O 2.94 -2.39 -0.66", "O 1.77 -2.44 1.83", "O 2.34 -0.01 -1.16", "O 2.48 -0.10 1.28", "O -3.29 -0.32 -1.38"]}, "Bader_charges_and_volumes_in_HSE06": "Si +1.91 e and 10.7 Å³; Ta +3.07 e and 8.9 Å³", "elastic_dipole_eV": {"HSE06": [6.9, 5.8, -3.5, -4.1, 0.2, 0.8], "DD-r²SCAN": [7.9, 6.0, -3.9, -4.7, 0.1, 0.6], "r²SCAN": [7.2, 5.1, -3.5, -4.1, 0.2, 0.5]}, "relaxation_volume_Å3": {"HSE06": 2.3, "DD-r²SCAN": 2.2, "r²SCAN": 2.2}, "relaxation_volume_with_the_Fermi_level_at_the_conduction_band_Å3": {"HSE06": 0.5, "DD-r²SCAN": 0.1, "r²SCAN": 0.1}, "slopes_of_the_formation_energy": {"meV_per_%_of_biaxial_strain": {"(0 0 1)": {"HSE06": -147, "DD-r²SCAN": -162, "r²SCAN": -144}}, "meV_per_%_of_strain_under_uniaxial_stress": {"[1 0 0]": {"HSE06": -58, "DD-r²SCAN": -68, "r²SCAN": -63}}}}], "levels": [{"transition": "(+1/-1)", "notes": ["These charges' lowest forms are different centres, on unlike sites, along unlike axes or with their parts exchanged. So this level and its shifts hold only if the defect can move from one to the other."], "above_the_valence_band_eV": {"HSE06": 4.82, "DD-r²SCAN": 5.3, "r²SCAN": 4.02}, "growth_of_its_distance_from_the_valence_band_meV_per_GPa": {"HSE06": 14, "DD-r²SCAN": 15, "r²SCAN": 13}, "growth_of_its_distance_from_the_conduction_band_meV_per_GPa": {"HSE06": -3, "DD-r²SCAN": -1, "r²SCAN": 0}}], "agreement_of_the_methods": "Each of the defect's volumes and slopes has 3 methods. Of the 7 that aren't close to zero, they agree on every sign, and their range is a median 13% of the largest size. They agree on the order of the charges' volumes.", "series_in_HSE06": {"hydrostatic_pressure": {"volume_change_%": [-1.5, 0.0, 1.5], "pressure_GPa": [3.38, 0.0, -3.06], "band_gap_eV": [5.668, 5.627, 5.598], "charge_+1": {"change_in_formation_energy_meV": [-56, 0, 28], "the_same_at_the_conduction_band_meV": [-15, 0, -1], "mean_distance_from_Si_to_its_4_nearest_O_Å": [1.673, 1.669, 1.667], "mean_distance_from_Ta_to_its_6_nearest_O_Å": [2.02, 2.023, 2.025]}, "charge_-1": {"change_in_formation_energy_meV": [39, 0, -47], "mean_distance_from_Si_to_its_3_nearest_O_Å": [1.766, 1.771, 1.776], "mean_distance_from_Ta_to_its_6_nearest_O_Å": [2.033, 2.039, 2.045]}, "(+1/-1)_between_different_centres_above_the_valence_band_eV": [4.869, 4.821, 4.784]}, "biaxial_strain_on_(0 0 1)": {"strain_%": [-2.0, -1.0, 0.0, 1.0, 2.0], "stress_GPa": [-10.21, -4.89, 0.0, 4.36, 8.01], "volume_change_per_unit_strain": 1.42, "band_gap_eV": [5.648, 5.638, 5.627, 5.625, 5.643], "rise_of_the_valence_top_beyond_its_mean_slope_meV": [0, -1, 0, -4, -19], "charge_+1": {"change_in_formation_energy_meV": [-174, 29, 0, -92, -258], "the_same_at_the_conduction_band_meV": [-153, 41, 0, -93, -242], "mean_distance_from_Si_to_its_4_nearest_O_Å": [1.794, 1.675, 1.669, 1.665, 1.662], "mean_distance_from_Ta_to_its_6_nearest_O_Å": [2.03, 2.022, 2.023, 2.023, 2.008]}, "charge_-1": {"change_in_formation_energy_meV": [222, 131, 0, -160, -338], "mean_distance_from_Si_to_its_3_nearest_O_Å": [1.773, 1.772, 1.771, 1.77, 1.768], "mean_distance_from_Ta_to_its_6_nearest_O_Å": [2.031, 2.035, 2.039, 2.042, 2.045]}, "(+1/-1)_between_different_centres_above_the_valence_band_eV": [5.02, 4.872, 4.821, 4.787, 4.781]}, "uniaxial_stress_along_[1 0 0]": {"strain_%": [-1.0, 0.0, 1.0], "stress_GPa": [-3.24, 0.0, 2.98], "volume_change_per_unit_strain": 0.55, "band_gap_eV": [5.607, 5.627, 5.648], "charge_+1": {"change_in_formation_energy_meV": [88, 0, -108], "the_same_at_the_conduction_band_meV": [68, 0, -86], "mean_distance_from_Si_to_its_4_nearest_O_Å": [1.669, 1.669, 1.668], "mean_distance_from_Ta_to_its_6_nearest_O_Å": [2.024, 2.023, 2.021]}, "charge_-1": {"change_in_formation_energy_meV": [48, 0, -68], "mean_distance_from_Si_to_its_3_nearest_O_Å": [1.774, 1.771, 1.769], "mean_distance_from_Ta_to_its_6_nearest_O_Å": [2.037, 2.039, 2.04]}, "(+1/-1)_between_different_centres_above_the_valence_band_eV": [4.801, 4.821, 4.841]}}, "run_times": ["HSE06 relaxation and search for lower states of the perfect supercell, in the DFT code (144 atoms): 38 s on one H100.", "HSE06 relaxation and search for lower states, in the DFT code, 3 runs (144 atoms): 40 to 50 s each on one H100.", "HSE06 relaxations and searches for lower states under strain of the perfect supercell, in the DFT code, 2 runs (144 atoms): 71 to 140 s each on one H200.", "HSE06 relaxations and searches for lower states under strain of the perfect supercell, in the DFT code (144 atoms): 72 s on one H100.", "HSE06 relaxations and searches for lower states under strain, in the DFT code, 2 runs (144 atoms): 293 to 321 s each on one H100.", "DD-r²SCAN relaxation and search for lower states of the perfect supercell, in the DFT code (144 atoms): 51 s on one H100.", "DD-r²SCAN relaxation and search for lower states, in the DFT code, 2 runs (144 atoms): 61 to 65 s each on one H100.", "r²SCAN relaxation and search for lower states of the perfect supercell, in the DFT code (144 atoms): 185 s on 8 vCPUs (AMD EPYC).", "r²SCAN relaxation and search for lower states, in the DFT code, 2 runs (144 atoms): 317 to 914 s each on 8 vCPUs (AMD EPYC 9755)."]}